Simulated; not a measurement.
{"material": "P6₃mc CdSe(10-10) on P4/ncc Sr₃SiO₅(101)", "family": "junctions of semiconductors and insulators", "design": {"substrate": "Sr3SiO5", "film": "CdSe", "fit": 1}, "method": "One abrupt interface between two stoichiometric slabs in vacuum, at 0 K, with the film strained to the substrate. Indices are on the axes of each space group's standard setting. Each crystal was relaxed beforehand in r²SCAN+rVV10 in VASP. The learned potential PET-MAD ranked its faces and endings, and with D3 chose the arrangement, and but for magnetic metals and some other magnets set the film's thinning and inner displacements and each slab's far face, which DFT holds as they are. r²SCAN+rVV10 in our DFT code (PAW, 480 eV, dipole correction) relaxed up to 6 Å on each side of the interface, and the same atoms of each slab alone, for up to three pairs of endings. The values are those of the pair with the highest work of separation less the cost of its two cuts, which is the potential's less what the bare slabs gain in DFT. Band edges are those of the unstrained bulk crystals in HSE06, plus any spin–orbit shift from r²SCAN in VASP, lined up by the atoms' potentials in each slab's middle, and followed to the interface along any field there.", "check_against_measurements": {"summary": "The valence offsets were compared with published measurements on 103 pairs, whatever face was measured, and the conduction offsets on 40, many of them derived from measured gaps. They were 0.91 and 0.93 eV off (root mean square). Half of the valence offsets were within 0.38 eV, but 19 missed by over 1 eV, and the worst by 3.9 eV. Sorted afterwards, those with a face that is said to be made neutral by a partly filled plane, or with a warning of a field, did no better than predicting no change, and those with a gap of over 6 eV were about 1.2 eV off. The work and the dipole are unchecked. About a fifth of the library was added after this comparison: most of its magnets, ordered alloys and semimetals, every crystal of over 24 atoms, and those with Pr, Nd or a noble gas.", "properties": {"valence offset": {"bar": "missed, with a mean error in a change of 0.92 eV, against a bar of 0.35 and 1.76 for predicting no change", "least_change_taken_as_resolved": "0.95 eV"}, "conduction offset": {"bar": "missed, with a mean error in a change of 0.70 eV, against a bar of 0.35 and 1.42 for predicting no change", "least_change_taken_as_resolved": "0.95 eV"}}}, "warnings": ["Only those faces of Sr₃SiO₅ that have small cells were tried, so it may have one of lower energy.", "Nothing tests how far the two crystals would react in time, or whether this interface could be grown. Other faces, endings or oxygen contents can give very different values."], "caution": "Some of these results are doubtful; see the notes after them.", "substrate": {"formula": "Sr3SiO5", "space_group": "P4/ncc", "lattice_lengths_A": [6.902, 6.902, 10.787], "face": "(101)", "cells_in_the_ending": 1, "outer_planes_before_relaxing": "O₃, Sr₂O at 1.1 Å, Sr₂Si₂O₂ at 1.4 Å, Sr₂O at 1.8 Å (the cut goes through a plane of O₄, and leaves it partly filled, with O₃)", "on_the_relaxed_bare_face": "each element's outermost atom lies at a depth of 0.0 Å for O, 0.5 Å for Sr and 1.0 Å for Si", "hse06_gap_eV": 5.61, "r2scan_rvv10_gap_without_spin_orbit_coupling_eV": 4.64, "spin_orbit_coupling_included": true, "bare_ionisation_energy_eV": 5.8, "bare_electron_affinity_eV": 0.19}, "film": {"formula": "CdSe", "space_group": "P6_3mc", "lattice_lengths_A": [4.328, 4.328, 7.049], "face": "(10-10)", "cells_in_the_ending": 1, "outer_planes_before_relaxing": "CdSe, CdSe at 1.2 Å", "on_the_relaxed_bare_face": "each element's outermost atom lies at a depth of 0.0 Å for Se and 0.9 Å for Cd", "note": "The lattice lengths are the unstrained crystal's, and the bare levels the strained film's.", "hse06_gap_eV": 1.46, "r2scan_rvv10_gap_without_spin_orbit_coupling_eV": 1.08, "spin_orbit_coupling_included": true, "bare_ionisation_energy_eV": 6.21, "bare_electron_affinity_eV": 4.75}, "fit": "3 cells of CdSe(10-10) on 1 of Sr₃SiO₅(101), with [0001] along [010], in 88.4 Å² and 198 atoms; the film is strained by −1.4% and −2.1% in the plane and +1.9% along its normal", "values": {"valence_offset_eV": 1.32, "conduction_offset_eV": -2.84, "work_of_separation_J_per_m2": 0.89, "shortest_distance_across_A": 2.11, "interface_dipole_eV": 1.72, "alignment": "straddling (type I), with the lower conduction edge in CdSe and the higher valence edge in CdSe"}, "standard_errors": {}, "definitions": {"valence_offset_eV": "The film's valence edge less the substrate's.", "conduction_offset_eV": "The film's conduction edge less the substrate's.", "work_of_separation_J_per_m2": "The energy to part the interface into two relaxed slabs, with the film still strained.", "shortest_distance_across_A": "The shortest distance between an atom of the substrate and one of the film.", "interface_dipole_eV": "How far joining raises the film's levels against the substrate's, from where a common vacuum level puts them."}, "search": ["the learned potential PET-MAD, with D3's dispersion, relaxed 32 placings of 2 pairs of endings, and has a work of separation of 0.94 J/m² for this one", "Sr₃SiO₅ ends, before relaxing and in one cell of its face, in O₃, Sr₂O at 1.1 Å, Sr₂Si₂O₂ at 1.4 Å, Sr₂O at 1.8 Å (the cut goes through a plane of O₄, and leaves it partly filled, with O₃)", "CdSe ends, before relaxing and in one cell of its face, in CdSe, CdSe at 1.2 Å"], "other_endings": ["in the same DFT with Sr₃SiO₅ ending in O₂, O at 0.5 Å, Sr₂O at 1.2 Å, Sr₂Si₂O₂ at 1.6 Å (the cut goes through a plane of O₄, and leaves it partly filled, with O₂), which ranks 0.06 J/m² behind: valence offset +1.34 eV, conduction offset −2.82 eV, dipole +1.70 eV and work of separation 0.91 J/m², with a bare ionisation energy of 5.85 eV for Sr₃SiO₅ and Cd–O nearest across (its joined cell's furthest atom, of Cd, moved 1.35 Å; less sure, for a rearranged joined cell)"], "bonding": "shortest distance across 2.11 Å (Cd–O, the film's atom first); contacts within 1.17 times their covalent radii and 0.7 Å of both atoms' shortest: Cd–O 3.4 per nm² at 2.11–2.28 Å, Se–Sr 4.5 per nm² at 3.09–3.29 Å, Cd–Sr 1.1 per nm² at 3.79 Å", "structure": {"cell_A": [[6.902, 0.0, 0.0], [0.0, 12.807, 0.0], [0.0, 0.0, 56.0]], "symbols": "O O O Sr Sr O O Sr Si Si Sr O O Sr Sr O O O O O O Sr Sr O O Sr Si Si Sr O O Sr Sr O O O O O O Sr Sr O O Sr Si Si Sr O O Sr Sr O O O O O O Sr Sr O O Sr Si Si Sr O O Sr Sr O O O O O O Sr Sr O O Sr Si Si Sr O O Sr Sr O O O O O O Sr Sr O O Sr Si Si Sr O O Sr Sr O O O O O O Sr Sr O O Sr Si Si Sr O O Sr Sr O O O Cd Se Cd Se Cd Se Cd Se Cd Se Cd Se Cd Se Cd Se Cd Se Cd Se Cd Se Cd Se Cd Se Cd Se Cd Se Cd Se Cd Se Cd Se Cd Se Cd Se Cd Se Cd Se Cd Se Cd Se Cd Se Cd Se Cd Se Cd Se Cd Se Cd Se Cd Se Cd Se Cd Se Cd Se Cd Se Cd Se", "substrate_atoms": 126, "positions_from_the_learned_potential_A": [[4.91, 7.38, 7.11], [0.04, 10.2, 7.02], [1.44, 1.94, 7.22], [1.24, 4.51, 7.76], [4.88, 10.96, 7.51], [6.03, 0.42, 7.8], [2.39, 6.67, 7.77], [3.73, 1.69, 8.23], [0.07, 1.72, 8.09], [3.61, 7.8, 7.98], [0.26, 8.15, 7.88], [6.03, 3.08, 8.02], [3.04, 9.32, 7.99], [1.33, 11.63, 8.18], [4.84, 5.22, 8.49], [4.12, 7.47, 9.53], [3.43, 12.4, 9.19], [0.6, 1.48, 9.64], [2.82, 3.83, 9.44], [0.01, 5.54, 9.55], [5.65, 10.28, 9.83], [2.15, 6.47, 10.55], [5.64, 12.79, 10.55], [0.73, 8.53, 10.49], [4.46, 2.22, 10.76], [3.37, 9.83, 10.71], [3.46, 3.5, 10.92], [6.84, 9.91, 10.88], [6.85, 3.43, 11.02], [0.98, 11.16, 10.84], [4.25, 4.86, 11.33], [2.14, 0.49, 11.29], [5.6, 7.0, 11.32], [2.38, 3.06, 12.07], [3.45, 7.87, 12.23], [6.18, 9.65, 12.37], [4.18, 12.03, 12.39], [0.0, 1.0, 12.53], [1.08, 5.81, 12.68], [1.28, 8.33, 13.45], [4.73, 1.92, 13.45], [6.18, 3.95, 13.46], [2.38, 10.54, 13.76], [3.45, 5.43, 13.79], [0.0, 5.37, 13.83], [3.45, 11.77, 13.83], [0.0, 11.71, 13.87], [5.83, 6.59, 13.9], [2.73, 0.38, 14.2], [1.28, 2.4, 14.21], [4.73, 8.81, 14.21], [4.53, 11.32, 14.98], [3.45, 3.33, 15.13], [0.72, 5.11, 15.27], [2.73, 7.48, 15.3], [0.0, 9.26, 15.44], [5.83, 1.27, 15.59], [2.17, 10.19, 16.36], [5.62, 3.78, 16.36], [0.72, 12.21, 16.37], [4.53, 6.0, 16.66], [3.45, 0.89, 16.7], [3.45, 7.23, 16.74], [0.0, 0.82, 16.74], [0.0, 7.16, 16.78], [1.08, 2.05, 16.81], [4.18, 8.64, 17.11], [2.17, 4.26, 17.11], [5.62, 10.67, 17.11], [2.38, 6.78, 17.88], [3.45, 11.6, 18.04], [6.18, 0.56, 18.18], [4.18, 2.94, 18.2], [0.0, 4.72, 18.34], [1.08, 9.53, 18.5], [1.28, 12.05, 19.27], [4.73, 5.64, 19.27], [6.18, 7.67, 19.27], [2.38, 1.45, 19.57], [3.45, 9.15, 19.6], [0.0, 9.09, 19.64], [3.45, 2.68, 19.64], [0.0, 2.62, 19.69], [5.83, 10.31, 19.72], [2.73, 4.1, 20.01], [1.28, 6.12, 20.02], [4.73, 12.53, 20.02], [4.53, 2.24, 20.79], [3.45, 7.05, 20.95], [0.72, 8.83, 21.09], [2.73, 11.2, 21.11], [0.0, 0.23, 21.14], [5.79, 4.94, 21.5], [2.17, 1.1, 22.11], [5.62, 7.52, 22.18], [0.83, 3.2, 22.19], [4.49, 9.69, 22.57], [3.38, 4.59, 22.5], [3.45, 10.96, 22.56], [0.01, 4.55, 22.62], [0.02, 11.0, 22.65], [1.01, 5.84, 22.71], [4.26, 12.35, 22.85], [2.2, 8.06, 22.94], [5.64, 1.6, 22.9], [2.35, 10.64, 23.72], [3.43, 2.42, 24.02], [6.3, 4.19, 24.11], [4.15, 6.54, 23.82], [6.9, 8.43, 24.26], [0.74, 0.55, 23.91], [1.34, 2.82, 25.09], [4.86, 9.35, 25.2], [6.43, 11.39, 25.17], [2.59, 4.99, 25.34], [3.54, 12.74, 25.31], [0.06, 0.11, 25.35], [3.52, 6.35, 25.32], [0.29, 6.35, 25.36], [5.73, 1.19, 25.54], [2.66, 7.7, 25.55], [1.41, 9.82, 26.04], [4.71, 3.51, 25.82], [4.78, 6.13, 26.33], [3.53, 10.76, 26.53], [1.31, 0.43, 26.36], [1.34, 6.87, 48.09], [3.69, 6.88, 48.98], [4.26, 4.74, 47.57], [0.05, 4.74, 47.38], [0.87, 9.01, 44.86], [3.5, 9.02, 44.99], [4.26, 6.88, 43.65], [6.9, 6.88, 43.62], [0.81, 6.88, 41.11], [3.45, 6.88, 41.13], [4.26, 4.75, 39.83], [6.9, 4.74, 39.8], [0.81, 9.01, 37.29], [3.45, 9.02, 37.32], [4.26, 6.88, 36.01], [6.9, 6.88, 35.98], [0.81, 6.88, 33.47], [3.45, 6.88, 33.5], [4.28, 4.76, 32.23], [0.02, 4.76, 32.15], [0.97, 9.1, 29.95], [3.56, 8.78, 29.72], [4.71, 6.71, 28.53], [0.37, 7.1, 28.34], [1.34, 11.14, 48.09], [3.69, 11.15, 48.98], [4.26, 9.01, 47.57], [0.05, 9.01, 47.38], [0.87, 0.47, 44.86], [3.5, 0.48, 44.99], [4.26, 11.15, 43.65], [6.9, 11.15, 43.62], [0.81, 11.15, 41.11], [3.45, 11.15, 41.13], [4.26, 9.02, 39.83], [6.9, 9.01, 39.8], [0.81, 0.47, 37.29], [3.45, 0.48, 37.32], [4.26, 11.15, 36.01], [6.9, 11.15, 35.98], [0.81, 11.15, 33.47], [3.45, 11.15, 33.5], [4.25, 9.02, 32.21], [6.87, 9.0, 32.31], [1.02, 0.59, 28.64], [3.4, 0.33, 29.77], [4.3, 11.0, 28.5], [6.9, 11.03, 28.55], [1.34, 2.61, 48.09], [3.69, 2.61, 48.98], [4.26, 0.47, 47.57], [0.05, 0.47, 47.38], [0.87, 4.74, 44.86], [3.5, 4.75, 44.99], [4.26, 2.61, 43.65], [6.9, 2.61, 43.62], [0.81, 2.61, 41.11], [3.45, 2.61, 41.13], [4.26, 0.48, 39.83], [6.9, 0.47, 39.8], [0.81, 4.74, 37.29], [3.45, 4.75, 37.32], [4.26, 2.61, 36.01], [6.9, 2.61, 35.98], [0.81, 2.61, 33.47], [3.45, 2.61, 33.5], [4.47, 0.46, 32.35], [0.13, 0.52, 31.99], [0.99, 4.97, 29.73], [3.61, 4.6, 29.64], [4.91, 2.31, 29.37], [0.12, 3.06, 28.11]], "relaxed_positions_A": [[4.91, 7.38, 7.11], [0.04, 10.2, 7.02], [1.44, 1.94, 7.22], [1.24, 4.51, 7.76], [4.88, 10.96, 7.51], [6.03, 0.42, 7.8], [2.39, 6.67, 7.77], [3.73, 1.69, 8.23], [0.07, 1.72, 8.09], [3.61, 7.8, 7.98], [0.26, 8.15, 7.88], [6.03, 3.08, 8.02], [3.04, 9.32, 7.99], [1.33, 11.63, 8.18], [4.84, 5.22, 8.49], [4.12, 7.47, 9.53], [3.43, 12.4, 9.19], [0.6, 1.48, 9.64], [2.82, 3.83, 9.44], [0.01, 5.54, 9.55], [5.65, 10.28, 9.83], [2.15, 6.47, 10.55], [5.64, 12.79, 10.55], [0.73, 8.53, 10.49], [4.46, 2.22, 10.76], [3.37, 9.83, 10.71], [3.46, 3.5, 10.92], [6.84, 9.91, 10.88], [6.85, 3.43, 11.02], [0.98, 11.16, 10.84], [4.25, 4.86, 11.33], [2.14, 0.49, 11.29], [5.6, 7.0, 11.32], [2.38, 3.06, 12.07], [3.45, 7.87, 12.23], [6.18, 9.65, 12.37], [4.18, 12.03, 12.39], [0.0, 1.0, 12.53], [1.08, 5.81, 12.68], [1.28, 8.33, 13.45], [4.73, 1.92, 13.45], [6.18, 3.95, 13.46], [2.38, 10.54, 13.76], [3.45, 5.43, 13.79], [0.0, 5.37, 13.83], [3.45, 11.77, 13.83], [0.0, 11.71, 13.87], [5.83, 6.59, 13.9], [2.73, 0.38, 14.2], [1.28, 2.4, 14.21], [4.73, 8.81, 14.21], [4.53, 11.32, 14.98], [3.45, 3.33, 15.13], [0.72, 5.11, 15.27], [2.73, 7.48, 15.3], [0.0, 9.26, 15.44], [5.83, 1.27, 15.59], [2.17, 10.19, 16.36], [5.62, 3.78, 16.36], [0.72, 12.21, 16.37], [4.53, 6.0, 16.66], [3.45, 0.89, 16.7], [3.45, 7.23, 16.74], [0.0, 0.82, 16.74], [0.0, 7.16, 16.78], [1.08, 2.05, 16.81], [4.18, 8.64, 17.11], [2.17, 4.26, 17.11], [5.62, 10.67, 17.11], [2.38, 6.78, 17.88], [3.45, 11.6, 18.04], [6.18, 0.56, 18.18], [4.18, 2.94, 18.2], [0.0, 4.72, 18.34], [1.08, 9.53, 18.5], [1.28, 12.05, 19.27], [4.73, 5.64, 19.27], [6.18, 7.67, 19.27], [2.38, 1.45, 19.57], [3.45, 9.15, 19.6], [0.0, 9.09, 19.64], [3.45, 2.68, 19.64], [0.0, 2.62, 19.69], [5.83, 10.31, 19.72], [2.73, 4.1, 20.01], [1.28, 6.12, 20.02], [4.73, 12.53, 20.02], [4.53, 2.24, 20.79], [3.45, 7.05, 20.95], [0.72, 8.83, 21.09], [2.73, 11.2, 21.11], [0.01, 0.24, 21.14], [5.8, 4.93, 21.5], [2.17, 1.09, 22.1], [5.62, 7.52, 22.18], [0.84, 3.2, 22.2], [4.48, 9.68, 22.56], [3.38, 4.59, 22.5], [3.46, 10.95, 22.56], [0.02, 4.54, 22.62], [0.01, 11.0, 22.65], [1.01, 5.84, 22.72], [4.27, 12.34, 22.85], [2.2, 8.06, 22.94], [5.64, 1.6, 22.89], [2.36, 10.64, 23.72], [3.43, 2.4, 24.02], [6.3, 4.19, 24.11], [4.15, 6.54, 23.83], [6.9, 8.45, 24.26], [0.75, 0.54, 23.91], [1.34, 2.82, 25.08], [4.84, 9.33, 25.19], [6.42, 11.39, 25.17], [2.58, 4.99, 25.34], [3.55, 12.73, 25.29], [0.06, 0.11, 25.34], [3.51, 6.35, 25.32], [0.28, 6.36, 25.34], [5.74, 1.19, 25.54], [2.64, 7.7, 25.55], [1.4, 9.83, 26.03], [4.71, 3.5, 25.83], [4.77, 6.13, 26.34], [3.53, 10.75, 26.54], [1.32, 0.42, 26.35], [1.33, 6.88, 48.11], [3.68, 6.89, 49.0], [4.26, 4.75, 47.59], [0.04, 4.75, 47.41], [0.86, 9.02, 44.89], [3.49, 9.02, 45.02], [4.26, 6.89, 43.67], [6.89, 6.88, 43.65], [0.81, 6.88, 41.14], [3.44, 6.89, 41.16], [4.26, 4.76, 39.85], [6.89, 4.75, 39.83], [0.81, 9.02, 37.32], [3.44, 9.02, 37.34], [4.26, 6.89, 36.04], [6.89, 6.88, 36.01], [0.81, 6.88, 33.5], [3.44, 6.89, 33.52], [4.28, 4.77, 32.25], [0.03, 4.76, 32.17], [0.97, 9.09, 29.95], [3.57, 8.78, 29.72], [4.71, 6.7, 28.53], [0.37, 7.09, 28.35], [1.33, 11.15, 48.11], [3.68, 11.15, 49.0], [4.26, 9.02, 47.59], [0.04, 9.02, 47.41], [0.86, 0.48, 44.89], [3.49, 0.49, 45.02], [4.26, 11.16, 43.67], [6.89, 11.15, 43.65], [0.81, 11.15, 41.14], [3.44, 11.16, 41.16], [4.26, 9.02, 39.85], [6.89, 9.02, 39.83], [0.81, 0.48, 37.32], [3.44, 0.49, 37.34], [4.26, 11.16, 36.04], [6.89, 11.15, 36.01], [0.81, 11.15, 33.5], [3.44, 11.16, 33.52], [4.25, 9.03, 32.22], [6.87, 9.01, 32.32], [1.04, 0.58, 28.61], [3.4, 0.34, 29.79], [4.3, 11.01, 28.5], [6.9, 11.03, 28.57], [1.33, 2.61, 48.11], [3.68, 2.62, 49.0], [4.26, 0.48, 47.59], [0.04, 0.48, 47.41], [0.86, 4.75, 44.89], [3.49, 4.76, 45.02], [4.26, 2.62, 43.67], [6.89, 2.62, 43.65], [0.81, 2.62, 41.14], [3.44, 2.62, 41.16], [4.26, 0.49, 39.85], [6.89, 0.48, 39.83], [0.81, 4.75, 37.32], [3.44, 4.76, 37.34], [4.26, 2.62, 36.04], [6.89, 2.62, 36.01], [0.81, 2.62, 33.5], [3.44, 2.62, 33.52], [4.46, 0.46, 32.37], [0.12, 0.53, 32.01], [0.99, 4.96, 29.74], [3.62, 4.59, 29.66], [4.95, 2.31, 29.42], [0.13, 3.05, 28.11]], "largest_force_eV_per_A": 0.049}, "notes_on_the_results": {"warnings": ["Sr₃SiO₅'s bare levels, and so the dipole, are those of its partly filled plane, and may be far from a real surface's. So may the line-up, where the crystals hardly bond.", "The joined cell has rearranged, moving an atom of Cd in CdSe by 1.3 Å, and another search could end elsewhere.", "Alone, the slab of Sr₃SiO₅ has rearranged, moving an atom of O by 1.3 Å, much as in the joined cell. Its bare levels are that slab's, and the work is measured against it."]}, "run_times": ["structure search with the learned potential PET-MAD and D3 (198 atoms): 606 s on 16 vCPUs (AMD EPYC).", "r²SCAN+rVV10 potentials and edges of a bulk crystal in our DFT code, 2 runs (4 to 36 atoms): 6 to 10 s each on 16 vCPUs (AMD EPYC).", "HSE06 band edges of a bulk crystal in our DFT code (36 atoms): 8 s on 60 vCPUs (AMD EPYC).", "HSE06 band edges of a bulk crystal in our DFT code (4 atoms): 26 s on 16 vCPUs (Intel Xeon).", "r²SCAN+rVV10 relaxation of a slab in our DFT code, 5 runs (72 to 198 atoms): 58 to 680 s each on 16 vCPUs (AMD EPYC, Intel Xeon).", "r²SCAN+rVV10 single point of a slab in our DFT code, 5 runs (72 to 198 atoms): 63 to 813 s each on 16 vCPUs (AMD EPYC, Intel Xeon)."]}